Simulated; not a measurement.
{"material": "amorphous Si₄₀Y₄₀La₂₀ oxynitride with 19% N", "family": "silicate, aluminate and oxynitride glasses", "design": {"Al": 0, "Mg": 0, "Sr": 0, "La": 20, "Y": 40, "Sc": 0, "Ta": 0, "Ti": 0, "nitrogen": 19}, "nominal_atomic_percent": {"Si": 15.67, "Y": 15.67, "La": 7.83, "O": 49.27, "N": 11.56}, "method": "One small cell of this glass, which a learned potential quenched from the melt. r²SCAN in the DFT code relaxed the atoms without spin, in a cell whose volume the potential had set, and HSE06 was run on the result. A gap lies between a cell's highest filled and lowest empty levels at Γ, so tail and defect states count. The formation energy is from the elements' crystals and O₂ and N₂ molecules, with no correction. The quench is many orders of magnitude faster than any real melt's, and the glass has no hydrogen or pores, so a deposited film may be denser or lighter. This composition may crystallise, unmix or lose nitrogen when it is really melted.", "check_against_measurements": "None of these values has been checked against measurements.", "atoms_in_the_cell": {"La": 7, "N": 9, "O": 39, "Si": 12, "Y": 12}, "shows_crystalline_order": false, "formation_energy_ev_per_atom": -3.09, "r2scan_gap_ev": 3.938, "hse06_gap_ev": 4.891, "relaxation": {"converged": true, "steps": 7, "energy_change_ev": -0.123, "largest_force_left_ev_per_angstrom": 0.02}, "structure_from_the_learned_potential": {"cubic_cell_side_angstrom": 10.355, "positions_angstrom": {"La": [[10.172, 6.141, 4.934], [4.435, 8.217, 2.072], [9.651, 9.447, 10.055], [6.077, 0.882, 8.065], [2.591, 9.406, 5.616], [7.325, 2.389, 1.696], [4.679, 4.783, 0.326]], "N": [[2.298, 3.362, 6.514], [8.579, 5.91, 8.633], [0.24, 7.195, 9.768], [2.494, 3.599, 1.327], [3.057, 0.903, 1.088], [8.824, 6.223, 2.998], [2.071, 8.703, 0.816], [0.87, 5.628, 7.476], [3.484, 5.591, 2.988]], "O": [[4.362, 5.612, 5.594], [6.076, 6.626, 7.689], [5.213, 9.627, 9.517], [6.325, 6.836, 3.409], [9.377, 3.4, 0.5], [5.961, 9.717, 3.072], [7.068, 4.878, 1.487], [2.891, 6.376, 9.891], [6.927, 4.237, 3.96], [8.51, 0.19, 1.835], [3.136, 2.213, 3.627], [1.043, 4.402, 3.578], [10.072, 3.728, 5.968], [9.412, 1.801, 3.793], [5.046, 10.032, 5.727], [2.587, 9.617, 3.271], [4.99, 2.842, 1.994], [7.264, 4.165, 7.104], [4.172, 7.849, 4.41], [6.883, 2.31, 9.776], [3.601, 1.529, 8.303], [4.939, 2.688, 6.461], [5.382, 6.92, 0.511], [3.11, 8.411, 7.648], [0.634, 0.592, 2.001], [1.185, 6.046, 1.52], [3.944, 4.215, 8.471], [8.252, 1.553, 7.086], [7.38, 9.401, 5.138], [6.473, 1.611, 4.374], [8.106, 7.896, 0.727], [10.027, 7.97, 7.151], [9.724, 9.398, 3.839], [0.793, 0.508, 5.796], [7.906, 6.421, 5.924], [0.915, 0.468, 9.399], [7.963, 9.515, 8.427], [0.376, 3.156, 8.504], [2.042, 6.883, 5.167]], "Si": [[7.273, 5.543, 3.004], [6.133, 0.032, 4.56], [10.123, 6.696, 8.21], [7.468, 5.756, 7.352], [9.667, 0.407, 2.984], [3.66, 2.94, 7.458], [3.433, 2.289, 1.993], [3.428, 6.388, 4.471], [2.08, 10.086, 1.835], [1.671, 7.118, 0.293], [2.045, 4.876, 2.387], [0.862, 3.974, 7.186]], "Y": [[9.191, 5.783, 0.773], [6.606, 7.966, 9.443], [9.215, 9.919, 6.425], [8.515, 3.259, 8.722], [4.782, 3.54, 4.481], [5.988, 7.561, 5.594], [0.988, 2.368, 0.108], [3.087, 6.195, 7.625], [8.04, 2.894, 5.395], [7.934, 8.421, 2.838], [1.197, 2.415, 4.72], [3.038, 9.985, 9.297]]}}, "structure_relaxed_by_dft": {"cubic_cell_side_angstrom": 10.355, "positions_angstrom": {"La": [[10.213, 6.136, 4.941], [4.425, 8.182, 2.075], [9.621, 9.471, 10.08], [6.066, 0.866, 8.075], [2.625, 9.402, 5.585], [7.341, 2.413, 1.682], [4.659, 4.779, 0.318]], "N": [[2.298, 3.409, 6.516], [8.564, 5.891, 8.62], [0.221, 7.222, 9.761], [2.494, 3.625, 1.324], [3.02, 0.94, 1.074], [8.835, 6.222, 3.0], [2.077, 8.711, 0.805], [0.851, 5.654, 7.468], [3.457, 5.6, 3.001]], "O": [[4.397, 5.601, 5.584], [6.089, 6.65, 7.654], [5.199, 9.62, 9.526], [6.333, 6.822, 3.404], [9.368, 3.366, 0.517], [5.957, 9.678, 3.101], [7.076, 4.896, 1.476], [2.866, 6.378, 9.877], [6.922, 4.225, 3.935], [8.491, 0.192, 1.892], [3.124, 2.235, 3.631], [1.02, 4.406, 3.568], [10.063, 3.749, 5.978], [9.428, 1.751, 3.85], [5.095, 10.001, 5.738], [2.604, 9.624, 3.25], [4.982, 2.846, 1.997], [7.234, 4.157, 7.11], [4.182, 7.84, 4.416], [6.882, 2.318, 9.792], [3.582, 1.55, 8.305], [4.912, 2.665, 6.431], [5.37, 6.889, 0.502], [3.116, 8.406, 7.63], [0.627, 0.597, 2.016], [1.17, 6.061, 1.518], [3.983, 4.216, 8.46], [8.256, 1.569, 7.088], [7.442, 9.412, 5.134], [6.49, 1.591, 4.385], [8.104, 7.895, 0.738], [9.989, 7.973, 7.152], [9.77, 9.345, 3.824], [0.833, 0.507, 5.822], [7.905, 6.38, 5.89], [0.877, 0.47, 9.363], [7.933, 9.522, 8.438], [0.373, 3.188, 8.51], [2.083, 6.848, 5.237]], "Si": [[7.289, 5.537, 2.997], [6.173, 0.012, 4.568], [10.089, 6.699, 8.216], [7.458, 5.749, 7.328], [9.673, 0.379, 3.008], [3.659, 2.954, 7.447], [3.419, 2.309, 1.991], [3.449, 6.381, 4.488], [2.079, 10.099, 1.823], [1.656, 7.133, 0.28], [2.027, 4.887, 2.385], [0.86, 3.997, 7.195]], "Y": [[9.197, 5.796, 0.784], [6.587, 7.953, 9.44], [9.259, 9.944, 6.462], [8.518, 3.271, 8.724], [4.784, 3.538, 4.463], [6.004, 7.576, 5.583], [1.021, 2.364, 0.076], [3.059, 6.199, 7.599], [8.045, 2.891, 5.405], [7.947, 8.408, 2.841], [1.189, 2.41, 4.736], [3.008, 9.973, 9.266]]}}, "run_times": ["a learned potential's quench at 7 K/ps in LAMMPS, 4 melts to a run, 4 runs (401 to 403 atoms): 4,401 to 4,454 s each on 4 vCPUs (AMD EPYC).", "a learned potential's quench of 6 small cells in LAMMPS (79 atoms): 160 s on 4 vCPUs (Intel Xeon).", "r²SCAN relaxation, 6 runs (79 to 82 atoms): 29 to 52 s each on 16 vCPUs (AMD EPYC).", "r²SCAN single point, 6 runs (79 to 82 atoms): 8 to 13 s each on 16 vCPUs (AMD EPYC, Intel Xeon).", "HSE06 single point, 6 runs (79 to 82 atoms): 15 to 26 s each on 16 vCPUs (AMD EPYC)."]}